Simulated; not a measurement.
{"reaction": "Ti(N(CH3)2)2Cl2 + SiCl2 → Ti(N(CH3)2)2(SiCl3)Cl", "what": "Insertion in the gas: SiCl2 inserts into the Ti–Cl bond.", "about": "One reaction of two uncharged molecules in the gas. The first is a precursor for atomic layer or chemical vapour deposition, a fragment of one or the product of its earlier exchanges, and the other a co-reactant, etchant, by-product or radical that it may meet. Such reactions run where doses overlap, and are only analogues of those on a surface. The reaction was listed by rule, so the same pair may react faster in another way, and its molecules may never have been made. Each is taken as a monomer, though some, such as BH3 and many of Al's, dimerise. Formulas show which atoms are joined, and no multiple bonds.", "method": {"program": "PySCF 2.15.1, in Gaussian basis sets with density fitting. Elements beyond Kr have scalar-relativistic core potentials, and lighter ones no relativity.", "search": "The learned potential OrbMol-v2 searched each molecule's shapes, conformers and spins. It sought the path from random guesses with the bonds half made, and by drawing the free molecules together, and followed each saddle down on both sides. Isomers of one complex are taken to interconvert freely.", "structures": "The lowest few forms of each molecule and the lowest path's saddles were relaxed in ωB97X-D3(BJ), in def2-TZVP with def2-SVP on C and H. So were that path's intermediates, and the reactants' complex and the deepest one where the potential binds them by over 34 kJ/mol, in one whole spin. That functional also gave the harmonic vibrations (by finite differences), the dipoles, the Mayer bond orders and the Hirshfeld charges, whose free atoms are spherical, spin-restricted Hartree–Fock ones.", "energies": "Single points on those structures in def2-TZVPD, with no counterpoise correction. ωB97M-V is the main method, and each molecule has the spin that is lowest in it. Open shells are unrestricted, and so is a singlet saddle, pair's complex or molecule with a partly filled d shell, where ωB97X-D3(BJ) finds that lower. Those states were tested for stability only in that functional, from which the others start. The d⁰ molecules of Cr, Ru and Os were tested too, unless a doubt says otherwise, but are taken as open shells only where all four functionals prefer that by 8 kJ/mol or more, since exact exchange favours it. Other singlet molecules are restricted and untested. r²SCAN has no exact exchange, and usually puts barriers too low. Spin–orbit coupling is left out, but for the levels of free O, OH and halogen atoms, which are from separate first-order PBE0 runs in our DFT code.", "thermal_terms": "Ideal gases at 1 bar, of rigid rotors with unscaled harmonic vibrations, each in one conformer. The entropy of modes under about 100 cm⁻¹ is damped by Grimme's formula. All the methods share these terms.", "rates": "Transition-state theory from the free reactants over each saddle, with Eckart's tunnelling. That is in series with their meeting, as hard spheres 5 Å across, and with the products' parting, by detailed balance with such a meeting (or for a single product, with its falling apart at kT/h). They're forward rates, in the limit of high pressure, with any complex in a steady state. An error of 10 kJ/mol changes one eightfold at 300 °C. The shared entropies' error can be tenfold too, and isn't in the spread."}, "known_errors": ["Against measurements on small molecules, ωB97M-V missed three of our five marks. Its reaction enthalpies are off by 7 kJ/mol on average (8%) in 27 cases with no transition metal, which passed, and by 20 (24%) in 14 with one, which missed. Its 16 rates of abstraction are off threefold on average, which passed. Its 12 other rates are off twentyfold, and their changes between like cases by 106%, which missed. The worst are its only two of transition metals: Ti(NMe2)4 with NH3 is ten million times too slow, for no known reason, and Fe(CO)4 with H2, which changes spin, 20,000 times too fast. Its 20 activation energies are off by 7 kJ/mol (42%), which missed. In that order CCSD(T), which lacks that Ti case, is off by 6%, 16%, elevenfold, eightfold and 21%. Four more cases have no calculated rate. Nearly all the rates are of silanes and germanes, and none is of Mo, W, Ru, Rh or Ir, nor of an exchange between centres, a silylation, an addition to an oxo or a transfer of O.", "In 47 random cases with a rate, most of them small, a separate search from other random starts gave one over ten times higher in 1 (2%), by 300,000 times, and over ten times lower in 2.", "DFT refines only the potential's lowest saddle for a stage, unless that fails. "], "molecules": {"Ti(N(CH3)2)2Cl2": {"spin": "singlet", "reacting_bonds": ["Ti–Cl 2.23 Å, order 1.03"], "dipole_D": 4.69, "symmetry_number": 1}, "SiCl2": {"spin": "singlet", "dipole_D": 0.89, "symmetry_number": 2}, "Ti(N(CH3)2)2(SiCl3)Cl": {"spin": "singlet", "reacting_bonds": ["Ti–Si 2.49 Å, order 0.87", "Si–Cl 2.06 Å, order 1.14"], "dipole_D": 5.24, "symmetry_number": 1}}, "the_parted_bond_in_the_product": "Ti–Cl 3.86 Å, order 0.04", "reaction_enthalpy_at_298_K_kJ_mol": {"ωB97M-V": -84.5, "PW6B95-D3(BJ)": -90.4, "PBE0-D3(BJ)": -105.0, "r²SCAN-D4": -95.1, "range": "20.5 kJ/mol, 22% of their mean size", "signs": "agree"}, "of_which_zero_point_kJ_mol": 6.7, "reaction_entropy_at_298_K_J_mol_K": -185.4, "ωB97M-V_reaction_free_energy_at_1_bar_kJ_mol": {"100 °C": -14.3, "200 °C": 5.5, "300 °C": 25.3, "400 °C": 45.1}, "paths": [{"whole_spin": "singlet", "tries": 208, "path": "The lowest found. A lower one may exist.", "stages": [{"imaginary_mode_cm-1": "161i", "enthalpy_over_the_free_reactants_at_298_K_kJ_mol": {"ωB97M-V": -34.1, "PW6B95-D3(BJ)": -45.7, "PBE0-D3(BJ)": -50.1, "r²SCAN-D4": -46.8, "range": "16.0 kJ/mol, 36% of their mean size", "signs": "agree"}, "of_which_zero_point_kJ_mol": 3.0, "entropy_at_298_K_J_mol_K": -187.5, "parting": ["Ti–Cl 2.38 Å, order 0.71"], "forming": ["Ti–Si 2.86 Å, order 0.36", "Si–Cl 2.51 Å, order 0.47"], "charge_on_the_first_reactants_atoms_e": 0.1, "structure_Å": "Ti 0.00 0.00 0.00; C 2.37 0.40 -1.66; H 2.85 -0.36 -2.31; H 3.14 1.11 -1.32; H 1.63 0.94 -2.25; N 1.74 -0.24 -0.52; C 2.64 -0.97 0.36; H 3.42 -0.30 0.75; H 2.09 -1.40 1.21; H 3.13 -1.80 -0.19; C -0.18 -3.02 -0.03; H -0.77 -3.55 -0.79; H 0.86 -2.96 -0.39; H -0.19 -3.61 0.90; N -0.71 -1.69 0.19; C -2.09 -1.67 0.64; H -2.44 -0.64 0.81; H -2.21 -2.21 1.60; H -2.76 -2.12 -0.11; Cl -1.31 0.92 -1.56; Cl 0.05 0.58 2.31; Cl -0.02 4.04 2.07; Si 0.89 2.53 0.97; Cl 2.84 2.55 1.71"}]}], "rates": {"°C": [100, 200, 300, 400], "log10_rate_constant_cm3_per_molecule_and_s": {"ωB97M-V": [-11.5, -12.4, -13.0, -13.4], "PW6B95-D3(BJ)": [-10.1, -11.2, -12.0, -12.5], "PBE0-D3(BJ)": [-9.8, -10.7, -11.6, -12.2], "r²SCAN-D4": [-10.0, -11.1, -11.9, -12.4], "range": [1.7, 1.7, 1.4, 1.2]}, "ωB97M-V_log10_chance_per_collision": [-2.0, -2.9, -3.5, -4.0], "ωB97M-V_limited_at_300_°C_by": "a saddle", "ωB97M-V_tunnelling_factor_at_the_highest_saddle": [1.0, 1.0, 1.0, 1.0]}, "doubts": ["A single product has to lose its energy in collisions, so at a reactor's low pressure the rate can be far lower, or the product may fall apart in another way.", "Some of these results are doubtful; see the notes after them."], "notes_on_the_results": {"doubts": ["Its highest saddle lies below the free reactants in electronic energy, where transition-state theory overstates the rate. No barrier was sought on the way into the complex before it."]}, "run_times": ["search over shapes, conformers and spins, with the learned potential OrbMol-v2, 3 runs (3 to 24 atoms): 10 to 84 s each on 4 vCPUs (AMD EPYC, Intel Xeon).", "ωB97X-D3(BJ) relaxations and vibrations, and single points in four functionals, in PySCF (21 atoms): 2,539 s on 8 vCPUs (AMD EPYC).", "ωB97X-D3(BJ) relaxations and vibrations, and single points in four functionals, in PySCF (3 atoms): 74 s on 4 vCPUs (AMD EPYC).", "ωB97X-D3(BJ) relaxations and vibrations, and single points in four functionals, in PySCF (24 atoms): 3,269 s on 16 vCPUs (AMD EPYC).", "search for a reaction's path, with the learned potential OrbMol-v2, 2 runs (24 atoms): 779 to 911 s each on 16 vCPUs (AMD EPYC, Intel Xeon).", "ωB97X-D3(BJ) saddle search and vibrations, and single points in four functionals, in PySCF (24 atoms): 23,370 s on 16 vCPUs (Intel Xeon).", "ωB97X-D3(BJ) relaxation of a complex, its vibrations, and single points in four functionals, in PySCF (24 atoms): 2,520 s on 16 vCPUs (AMD EPYC)."]}